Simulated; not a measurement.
{"subject": "Diffusion of Zn in place of Si, with one Si vacancy, along the (131) twin boundary of TiSi2 (C54)", "series": ["Vacancies, alone or with a guest, diffusing along the (131) twin boundary of TiSi2 (C54), in which the moving element changes", "Diffusion of Zn in place of Si, with one Si vacancy, along grain boundaries of TiSi2 (C54), in which the boundary changes"], "method": "Plane-wave PAW r²SCAN, at a cutoff of 360 eV, with no spin–orbit coupling, zero-point energy, tunnelling or entropy. The periodic cell has 144 sites and one defect, 8.3 Å from its images. Its size is fixed, as are the atoms at its second boundary, 13.7 Å away. The perfect crystal's cell has 96 sites, and meshes that are about as dense. A learned potential proposed the defect's forms and the hops between them, some of several atoms at once, within about 4.5 Å of the boundary. An optimiser of ours then relaxed on r²SCAN's forces the forms that might be lowest, and the forms and saddles of the lowest routes, aiming at 0.03 eV/Å, on 5 k-points and with a Gaussian smearing of 0.25 eV. Those runs had no spin. It passed by those of the host's hops that the potential, corrected by the case's DFT results, put about 0.3 eV or more under their route's top. Hops in which atoms pass from site to site in a ring round the cell, or that take an antisite about half its width from the rest of the defect, were left out. Each relaxed hop was traced from end to end, in steps that move no atom by more than about 1 Å, so a short one may have no points but its ends and its top. No frequencies were calculated. Each energy is a single point on 27 k-points, with a search for lower electronic states, extrapolated from a smearing of 0.15 eV. There the program solves a few k-points and interpolates to the rest, and the search's trials take a coarser mesh. The other methods are such single points on r²SCAN's deciding structures, on 27 k-points, scaled to their own volume of TiSi2: PBEsol (330 eV, lengths × 0.996) and RPBE (330 eV, lengths × 1.0114). Lengths, charges and moments are r²SCAN's. A route is a chain of hops that carries Zn on without end, at least partly along the named direction, and its migration barrier is its highest point over that defect's lowest form. A guest and its vacancy or extra atom travel together, within about half the cell's width, so routes on which they part are left out. Of the host's atoms only Si was sent from site to site, so forms and routes with antisites weren't sought, though any that turned up count. They could raise or lower the barrier. Each migration barrier counts from the lowest state in its own cell, so where the boundary binds the mover it can have a higher one than the crystal and still carry more.", "known_errors": "In random cases without a gap, a second search, twice as hard and on another potential, changed the easiest direction's value by 0.03 eV on average (2% of the mean value), and by over 0.1 eV in 4 of 32, and the other direction's by 0.02 eV on average (1% of the mean value), and by over 0.1 eV in 3 of 32. In tests, mostly of metals' grain boundaries, a new search in a cell of about twice the area changed the easiest direction's value by 0.15 eV on average (8% of the mean value), and by over 0.1 eV in 7 of 12, and the other direction's by 0.13 eV on average (6% of the mean value), and by over 0.1 eV in 3 of 11. One ordered boundary or interface at 0 K isn't a real one, which is more disordered and has many routes. ", "lab_check": "Too few measurements could be compared to pass or fail our migration barriers in conducting compounds. The mean error of r²SCAN was 1.56 eV for 3 loosely measured activation energies of guests in films of TiN (205% of their size, with all of ours too high). Such measurements disagree widely, and a film may have open gaps between its grains.", "clean_boundary": {"method": "r²SCAN", "crystal": "C54", "disorientation_deg": 66.71, "energy_J_m2": 0.543, "excess_volume_A": -0.03, "work_of_separation_J_m2": 3.09, "roomiest_hole_radius_A": 1.89, "roomiest_hole_radius_in_the_bulk_A": 1.74, "repeat_in_coincidence_cells": 1, "found_by": "A search of 1,175 trials on interatomic potentials, ranked by the learned PET-MAD, varied the grains' slide, the boundary's number of atoms and its repeat, at the crystal's composition. r²SCAN relaxed the lowest candidates, and this is the lowest of those that ended soundly, or the simplest that ties with it."}, "in_the_perfect_crystal": [{"defect": "Zn in place of Si, with one Si vacancy", "searched": {"PET-MAD": {"starts": 48, "forms": 20, "paths": 76}, "r²SCAN": {"forms": 7, "paths": 6, "further_tops_looked_at": 6}}, "forms": [{"form": "A", "Zn": {"neighbours_A": {"Si": [2.56, 2.68, 2.7, 2.72, 3.04, 3.14, 3.14, 3.21], "Ti": [2.62, 2.62, 2.75, 2.79, 2.82]}, "next_atom_beyond_those_A": 4.19, "Voronoi_volume_A3": 15.8, "from_the_nearest_Si_site_A": 0.04, "Bader_charge_e": -0.19}, "emptiest_Si_site_before_it_was_emptied": {"neighbours_A": {"Si": [2.52, 2.52, 2.67, 2.79, 2.79, 3.19, 3.19, 3.19, 3.19], "Ti": [2.55, 2.55, 2.74, 2.74, 2.78]}, "next_atom_beyond_those_A": 4.18, "Voronoi_volume_A3": 13.9}, "nearest_atom_to_that_site_now_A": 2.52, "Zn_to_that_A": 2.53, "over_the_lowest_form_eV": {"r²SCAN": 0.0}}, {"form": "B", "Zn": {"neighbours_A": {"Si": [2.53, 2.54, 2.7, 2.75, 2.75, 3.15, 3.15, 3.16, 3.17], "Ti": [2.61, 2.61, 2.78, 2.79, 2.8]}, "next_atom_beyond_those_A": 4.2, "Voronoi_volume_A3": 14.2, "from_the_nearest_Si_site_A": 0.03, "Bader_charge_e": -0.2}, "emptiest_Si_site_before_it_was_emptied": {"neighbours_A": {"Si": [2.52, 2.52, 2.67, 2.79, 2.79, 3.19, 3.19, 3.19, 3.19], "Ti": [2.55, 2.55, 2.74, 2.74, 2.78]}, "next_atom_beyond_those_A": 4.18, "Voronoi_volume_A3": 13.9}, "nearest_atom_to_that_site_now_A": 2.52, "Zn_to_that_A": 4.78, "over_the_lowest_form_eV": {"r²SCAN": 0.26}}, {"form": "C", "Zn": {"neighbours_A": {"Si": [2.52, 2.54, 2.69, 2.74, 3.16, 3.16, 3.16, 3.17], "Ti": [2.61, 2.62, 2.77, 2.81, 2.81]}, "next_atom_beyond_those_A": 4.18, "Voronoi_volume_A3": 15.3, "from_the_nearest_Si_site_A": 0.03, "Bader_charge_e": -0.35}, "emptiest_Si_site_before_it_was_emptied": {"neighbours_A": {"Si": [2.52, 2.52, 2.67, 2.79, 2.79, 3.19, 3.19, 3.19, 3.19], "Ti": [2.55, 2.55, 2.74, 2.74, 2.78]}, "next_atom_beyond_those_A": 4.18, "Voronoi_volume_A3": 13.9}, "nearest_atom_to_that_site_now_A": 2.52, "Zn_to_that_A": 2.76, "over_the_lowest_form_eV": {"r²SCAN": 0.42}}], "main_hops": [{"hop": 1, "between_forms": ["C", "C"], "atoms_that_move_A": [["Zn", 2.73]], "Zn_at_the_top": {"neighbours_A": {"Si": [2.36, 2.37], "Ti": [2.52, 2.55, 2.55, 2.94, 2.98]}, "next_atom_beyond_those_A": 3.57, "Voronoi_volume_A3": 17.4, "Bader_charge_e": -0.56}, "top_over_its_two_ends_eV": {"r²SCAN": [0.37, 0.37]}, "top_over_the_lowest_form_eV": {"r²SCAN": 0.79}}, {"hop": 2, "between_forms": ["B", "C"], "atoms_that_move_A": [["Si", 2.7]], "Si_at_the_top": {"neighbours_A": {"Si": [2.3, 2.39], "Ti": [2.5, 2.52, 2.54, 2.72]}, "next_atom_beyond_those_A": 3.12, "Voronoi_volume_A3": 16.8, "Bader_charge_e": -0.78}, "top_over_its_two_ends_eV": {"r²SCAN": [0.6, 0.44]}, "top_over_the_lowest_form_eV": {"r²SCAN": 0.86}}], "lowest_route_in_any_direction": {"hops_in_a_repeat": 11, "repeat_A": 4.75, "highest_hop": 2, "migration_barrier_eV": {"r²SCAN": 0.86, "PBEsol": 0.92, "RPBE": 0.86}}}], "at_the_boundary": [{"defect": "Zn in place of Si, with one Si vacancy", "searched": {"PET-MAD": {"starts": 292, "forms": 272, "paths": 629}, "r²SCAN": {"forms": 50, "paths": 26, "further_tops_looked_at": 40}}, "forms": [{"form": "A", "Zn": {"height_A": 0.79, "neighbours_A": {"Si": [2.45, 2.6, 2.83, 2.85, 2.92, 3.07], "Ti": [2.62, 2.73, 2.73, 2.92, 3.12]}, "next_atom_beyond_those_A": 3.19, "Voronoi_volume_A3": 16.6, "from_the_nearest_Si_site_A": 0.24, "Bader_charge_e": -0.09}, "emptiest_Si_site_before_it_was_emptied": {"height_A": 0.45, "neighbours_A": {"Si": [2.45, 2.54, 2.56, 2.61, 2.94, 2.98], "Ti": [2.57, 2.67, 2.69, 2.73]}, "next_atom_beyond_those_A": 3.15, "Voronoi_volume_A3": 14.1}, "nearest_atom_to_that_site_now_A": 2.34, "Zn_to_that_A": 2.34, "over_the_lowest_form_eV": {"r²SCAN": 0.0}}, {"form": "B", "Zn": {"height_A": 0.4, "neighbours_A": {"Si": [2.47, 2.49, 2.59, 2.64, 2.7], "Ti": [2.66, 2.71, 2.77, 2.86]}, "next_atom_beyond_those_A": 3.13, "Voronoi_volume_A3": 15.0, "from_the_nearest_Si_site_A": 0.1, "Bader_charge_e": -0.17}, "emptiest_Si_site_before_it_was_emptied": {"height_A": 0.4, "neighbours_A": {"Si": [2.51, 2.68, 2.72, 2.98, 3.13], "Ti": [2.52, 2.59, 2.6, 2.62, 2.71, 2.74]}, "next_atom_beyond_those_A": 3.17, "Voronoi_volume_A3": 14.1}, "nearest_atom_to_that_site_now_A": 2.43, "Zn_to_that_A": 2.91, "over_the_lowest_form_eV": {"r²SCAN": 0.03}}, {"form": "C", "Zn": {"height_A": 0.83, "neighbours_A": {"Si": [2.46, 2.67, 2.68, 2.89, 2.93, 3.06], "Ti": [2.65, 2.67, 2.7, 2.89]}, "next_atom_beyond_those_A": 3.2, "Voronoi_volume_A3": 16.4, "from_the_nearest_Si_site_A": 0.13, "Bader_charge_e": -0.14}, "emptiest_Si_site_before_it_was_emptied": {"height_A": 0.45, "neighbours_A": {"Si": [2.45, 2.54, 2.56, 2.61, 2.94, 2.98], "Ti": [2.57, 2.67, 2.69, 2.73]}, "next_atom_beyond_those_A": 3.15, "Voronoi_volume_A3": 14.1}, "nearest_atom_to_that_site_now_A": 2.35, "Zn_to_that_A": 2.35, "over_the_lowest_form_eV": {"r²SCAN": 0.04}}, {"form": "D", "Zn": {"height_A": 1.8, "neighbours_A": {"Si": [2.44, 2.5, 2.69, 2.72, 3.07], "Ti": [2.59, 2.62, 2.75, 2.75, 2.9]}, "next_atom_beyond_those_A": 3.2, "Voronoi_volume_A3": 15.5, "from_the_nearest_Si_site_A": 0.05, "Bader_charge_e": -0.21}, "emptiest_Si_site_before_it_was_emptied": {"height_A": 0.45, "neighbours_A": {"Si": [2.45, 2.54, 2.56, 2.61, 2.94, 2.98], "Ti": [2.57, 2.67, 2.69, 2.73]}, "next_atom_beyond_those_A": 3.15, "Voronoi_volume_A3": 14.1}, "nearest_atom_to_that_site_now_A": 2.31, "Zn_to_that_A": 2.62, "over_the_lowest_form_eV": {"r²SCAN": 0.33}}, {"form": "E", "Zn": {"height_A": 2.65, "neighbours_A": {"Si": [2.54, 2.54, 2.69, 2.76, 3.02, 3.05, 3.12, 3.18], "Ti": [2.63, 2.63, 2.73, 2.77, 2.83]}, "next_atom_beyond_those_A": 4.1, "Voronoi_volume_A3": 15.0, "from_the_nearest_Si_site_A": 0.11, "Bader_charge_e": -0.36}, "emptiest_Si_site_before_it_was_emptied": {"height_A": 0.4, "neighbours_A": {"Si": [2.51, 2.68, 2.72, 2.98, 3.13], "Ti": [2.52, 2.59, 2.6, 2.62, 2.71, 2.74]}, "next_atom_beyond_those_A": 3.17, "Voronoi_volume_A3": 14.1}, "nearest_atom_to_that_site_now_A": 2.46, "Zn_to_that_A": 2.62, "over_the_lowest_form_eV": {"r²SCAN": 0.77}}, {"form": "F", "Zn": {"height_A": 1.78, "neighbours_A": {"Si": [2.49, 2.5, 2.56, 2.72, 2.73], "Ti": [2.61, 2.63, 2.74, 2.75, 2.88]}, "next_atom_beyond_those_A": 3.15, "Voronoi_volume_A3": 14.0, "from_the_nearest_Si_site_A": 0.04, "Bader_charge_e": -0.2}, "emptiest_Si_site_before_it_was_emptied": {"height_A": 0.92, "neighbours_A": {"Si": [2.45, 2.53, 2.54, 2.76, 2.92], "Ti": [2.51, 2.55, 2.65, 2.81]}, "next_atom_beyond_those_A": 3.17, "Voronoi_volume_A3": 14.2}, "nearest_atom_to_that_site_now_A": 2.3, "Zn_to_that_A": 3.89, "over_the_lowest_form_eV": {"r²SCAN": 0.78}}, {"form": "G", "Zn": {"height_A": 1.8, "neighbours_A": {"Si": [2.53, 2.57, 2.57, 2.79, 3.05, 3.16, 3.27], "Ti": [2.65, 2.67, 2.74, 2.75, 2.86]}, "next_atom_beyond_those_A": 3.62, "Voronoi_volume_A3": 15.8, "from_the_nearest_Si_site_A": 0.12, "Bader_charge_e": -0.16}, "emptiest_Si_site_before_it_was_emptied": {"height_A": 1.42, "neighbours_A": {"Si": [2.44, 2.5, 2.53, 2.58], "Ti": [2.62, 2.63, 2.64, 2.68]}, "next_atom_beyond_those_A": 2.96, "Voronoi_volume_A3": 13.8}, "nearest_atom_to_that_site_now_A": 2.4, "Zn_to_that_A": 2.4, "over_the_lowest_form_eV": {"r²SCAN": 0.93}}, {"form": "H", "Zn": {"height_A": 1.29, "neighbours_A": {"Si": [2.5, 2.54, 2.71, 2.72, 2.83, 2.87], "Ti": [2.73, 2.76, 2.79, 2.81]}, "next_atom_beyond_those_A": 3.15, "Voronoi_volume_A3": 15.9, "from_the_nearest_Si_site_A": 0.15, "Bader_charge_e": -0.06}, "emptiest_Si_site_before_it_was_emptied": {"height_A": 1.75, "neighbours_A": {"Si": [2.44, 2.5, 2.56, 2.76, 2.84], "Ti": [2.55, 2.57, 2.66, 2.7, 2.9]}, "next_atom_beyond_those_A": 3.24, "Voronoi_volume_A3": 13.8}, "nearest_atom_to_that_site_now_A": 2.39, "Zn_to_that_A": 2.57, "over_the_lowest_form_eV": {"r²SCAN": 1.02}}, {"form": "I", "Zn": {"height_A": 0.5, "neighbours_A": {"Si": [2.51, 2.63, 2.67, 2.9, 3.01, 3.15], "Ti": [2.55, 2.58, 2.65, 2.7, 2.71, 2.78]}, "next_atom_beyond_those_A": 3.34, "Voronoi_volume_A3": 14.1, "from_the_nearest_Si_site_A": 0.14, "Bader_charge_e": -0.37}, "emptiest_Si_site_before_it_was_emptied": {"height_A": 3.23, "neighbours_A": {"Si": [2.51, 2.52, 2.55, 2.77, 2.81, 3.17, 3.2, 3.21, 3.23], "Ti": [2.54, 2.55, 2.71, 2.74, 2.78]}, "next_atom_beyond_those_A": 4.15, "Voronoi_volume_A3": 13.7}, "nearest_atom_to_that_site_now_A": 2.22, "Zn_to_that_A": 4.59, "over_the_lowest_form_eV": {"r²SCAN": 1.08}}, {"form": "J", "Zn": {"height_A": 0.61, "neighbours_A": {"Si": [2.45, 2.72, 2.94, 2.96, 3.12], "Ti": [2.55, 2.61, 2.65, 2.66, 2.71, 2.89]}, "next_atom_beyond_those_A": 3.38, "Voronoi_volume_A3": 15.5, "from_the_nearest_Si_site_A": 0.22, "Bader_charge_e": -0.52}, "emptiest_Si_site_before_it_was_emptied": {"height_A": 2.73, "neighbours_A": {"Si": [2.51, 2.52, 2.68, 2.72, 2.8, 3.08, 3.17, 3.17, 3.18], "Ti": [2.54, 2.59, 2.72, 2.75, 2.78]}, "next_atom_beyond_those_A": 4.15, "Voronoi_volume_A3": 13.8}, "nearest_atom_to_that_site_now_A": 2.44, "Zn_to_that_A": 2.56, "over_the_lowest_form_eV": {"r²SCAN": 1.25}}], "main_hops": [{"hop": 1, "between_forms": ["one that isn't listed", "G"], "atoms_that_move_A": [["Si", 2.36]], "Si_at_the_top": {"height_A": 0.25, "neighbours_A": {"Ti": [2.52, 2.6], "Si": [2.52, 2.56, 2.58, 2.82, 2.98], "Zn": [2.93]}, "next_atom_beyond_those_A": 3.2, "Voronoi_volume_A3": 17.2, "Bader_charge_e": -0.35}, "top_over_the_lowest_form_eV": {"r²SCAN": 1.35}}, {"hop": 2, "between_forms": ["one that isn't listed", "one that isn't listed"], "atoms_that_move_A": [["Si", 2.69]], "Si_at_the_top": {"height_A": 0.46, "neighbours_A": {"Ti": [2.5, 2.5], "Si": [2.55, 2.64, 2.67], "Zn": [2.64]}, "next_atom_beyond_those_A": 3.03, "Voronoi_volume_A3": 17.3, "Bader_charge_e": -0.47}, "top_over_the_lowest_form_eV": {"r²SCAN": 1.38}}, {"hop": 3, "between_forms": ["H", "G"], "atoms_that_move_A": [["Zn", 2.47]], "Zn_at_the_top": {"height_A": 1.51, "neighbours_A": {"Ti": [2.55, 2.59], "Si": [2.58, 2.64, 2.67, 2.69, 2.69]}, "next_atom_beyond_those_A": 3.16, "Voronoi_volume_A3": 17.5, "Bader_charge_e": -0.02}, "top_over_its_two_ends_eV": {"r²SCAN": [0.42, 0.51]}, "top_over_the_lowest_form_eV": {"r²SCAN": 1.44}}, {"hop": 4, "between_forms": ["F", "D"], "atoms_that_move_A": [["Si", 2.59]], "Si_at_the_top": {"height_A": 0.53, "neighbours_A": {"Ti": [2.52, 2.66, 3.12], "Si": [2.53, 2.61, 2.64, 2.79], "Zn": [2.92]}, "next_atom_beyond_those_A": 3.3, "Voronoi_volume_A3": 17.6, "Bader_charge_e": -0.41}, "top_over_its_two_ends_eV": {"r²SCAN": [0.67, 1.13]}, "top_over_the_lowest_form_eV": {"r²SCAN": 1.46}}, {"hop": 5, "between_forms": ["J", "E"], "atoms_that_move_A": [["Zn", 2.47]], "Zn_at_the_top": {"height_A": 1.56, "neighbours_A": {"Si": [2.36, 2.38], "Ti": [2.51, 2.53, 2.54]}, "next_atom_beyond_those_A": 2.9, "Voronoi_volume_A3": 17.2, "Bader_charge_e": -0.53}, "top_over_its_two_ends_eV": {"r²SCAN": [0.24, 0.72]}, "top_over_the_lowest_form_eV": {"r²SCAN": 1.49}}, {"hop": 6, "between_forms": ["one that isn't listed", "one that isn't listed"], "atoms_that_move_A": [["Si", 2.55], ["Zn", 0.97]], "Zn_at_the_top": {"height_A": 1.25, "neighbours_A": {"Si": [2.43, 2.45, 2.95, 2.95, 2.97, 2.98], "Ti": [2.64, 2.68, 2.68, 2.7, 2.71]}, "next_atom_beyond_those_A": 3.2, "Voronoi_volume_A3": 14.8, "Bader_charge_e": -0.33}, "top_over_the_lowest_form_eV": {"r²SCAN": 1.69}}, {"hop": 7, "between_forms": ["one that isn't listed", "one that isn't listed"], "atoms_that_move_A": [["Si", 2.64]], "Si_at_the_top": {"height_A": 0.22, "neighbours_A": {"Ti": [2.5, 2.55, 3.12], "Si": [2.62, 2.64, 2.73, 2.75, 2.9, 3.07], "Zn": [2.86]}, "next_atom_beyond_those_A": 3.37, "Voronoi_volume_A3": 16.8, "Bader_charge_e": -0.39}, "top_over_the_lowest_form_eV": {"r²SCAN": 1.72}}, {"hop": 8, "between_forms": ["one that isn't listed", "one that isn't listed"], "atoms_that_move_A": [["Si", 2.62]], "Si_at_the_top": {"height_A": 2.05, "neighbours_A": {"Si": [2.33, 2.36], "Ti": [2.46, 2.5, 2.56, 2.84, 2.96]}, "next_atom_beyond_those_A": 3.48, "Voronoi_volume_A3": 16.4, "Bader_charge_e": -0.75}, "top_over_the_lowest_form_eV": {"r²SCAN": 1.77}}, {"hop": 9, "between_forms": ["J", "I"], "atoms_that_move_A": [["Si", 2.44]], "Si_at_the_top": {"height_A": 2.99, "neighbours_A": {"Ti": [2.46, 2.5], "Si": [2.52, 2.54, 2.61, 2.76]}, "next_atom_beyond_those_A": 3.15, "Voronoi_volume_A3": 17.3, "Bader_charge_e": -0.47}, "top_over_its_two_ends_eV": {"r²SCAN": [0.53, 0.69]}, "top_over_the_lowest_form_eV": {"r²SCAN": 1.78}}], "lowest_route_along_[10-1]": {"hops_in_a_repeat": 10, "repeat_A": {"[10-1]": 4.89, "normal to [10-1]": 0.0}, "highest_hop": 4, "migration_barrier_eV": {"r²SCAN": 1.46, "PBEsol": 1.42, "RPBE": 1.3}}, "lowest_route_along_the_normal_to_[10-1]": {"hops_in_a_repeat": 22, "repeat_A": {"[10-1]": 1.38, "normal to [10-1]": 7.48}, "highest_hop": 9, "migration_barrier_eV": {"r²SCAN": 1.78, "PBEsol": 1.81, "RPBE": 1.67}}}], "result": {"in the perfect crystal": {"migration_barrier_eV": {"r²SCAN": 0.86, "PBEsol": 0.92, "RPBE": 0.86}}, "along [10-1]": {"migration_barrier_eV": {"r²SCAN": 1.46, "PBEsol": 1.42, "RPBE": 1.3}}, "along the normal to [10-1]": {"migration_barrier_eV": {"r²SCAN": 1.78, "PBEsol": 1.81, "RPBE": 1.67}}, "segregation_energy_eV_negative_if_bound": {"r²SCAN": -1.62, "PBEsol": -1.67, "RPBE": -1.47}, "easiest_top_over_the_lowest_state_in_the_perfect_crystal_eV": {"r²SCAN": -0.16, "PBEsol": -0.25, "RPBE": -0.17}, "easiest_direction_less_the_perfect_crystal_eV": {"r²SCAN": 0.59, "PBEsol": 0.5, "RPBE": 0.44}, "agreement": "The methods agree on the sign. In r²SCAN, PBEsol and RPBE the migration barrier is higher along the boundary. They span 0.15 eV, or 25% of the largest.", "with_the_segregation_energy_counted": {"about": "That difference plus the segregation energy is the change in the activation energy of the flux that this defect carries, while it's dilute and in equilibrium with the perfect crystal. A strongly bound one soon fills its sites, and then gains less. Another defect may carry more.", "easiest_direction_less_the_perfect_crystal_eV": {"r²SCAN": -1.02, "PBEsol": -1.16, "RPBE": -1.02}, "agreement": "The methods agree on the sign. In r²SCAN, PBEsol and RPBE that flux has a lower activation energy along the boundary. They span 0.14 eV, or 12% of the largest."}, "log10_rates": {"about": "The common logarithm of (kT/h) exp(−E/kT), per second, with that migration barrier as E. The prefactor is assumed, and entropies and correlation are left out, so it may be off by a few powers of ten. It's for a defect that is already there.", "at_100_C": {"easiest direction": {"r²SCAN": -6.8, "PBEsol": -6.3, "RPBE": -4.7, "spread": 2.1}, "perfect crystal": {"r²SCAN": 1.3, "PBEsol": 0.5, "RPBE": 1.3, "spread": 0.8}}, "at_400_C": {"easiest direction": {"r²SCAN": 2.2, "PBEsol": 2.5, "RPBE": 3.4, "spread": 1.2}, "perfect crystal": {"r²SCAN": 6.7, "PBEsol": 6.3, "RPBE": 6.7, "spread": 0.4}}}}, "structures": {"of": "Zn in place of Si, with one Si vacancy, at the boundary, relaxed in r²SCAN", "cell_A": [[6.2638, 7.4844, 0.0], [-3.5063, 7.4844, 0.0], [0.0, 0.0, 27.4326]], "boundary_at_z_A": 13.72, "symbols": "Ti Ti Ti Ti Ti Ti Ti Ti Si Si Si Si Si Si Si Si Si Si Si Si Si Si Si Si Ti Ti Ti Ti Ti Ti Ti Ti Ti Ti Ti Ti Ti Ti Ti Ti Ti Ti Ti Ti Ti Ti Ti Ti Ti Ti Ti Ti Ti Ti Ti Ti Ti Ti Ti Ti Ti Ti Ti Ti Si Si Si Si Si Si Si Si Si Si Si Si Si Si Si Si Si Si Si Si Si Si Si Si Si Si Si Si Si Si Si Si Si Si Si Si Si Si Si Si Si Si Si Si Si Si Si Si Si Si Si Si Si Si Si Si Si Si Si Si Si Si Si Si Si Si Si Si Si Si Si Si Si Si Si Si Si Si Zn", "lowest_form_A": [[1.4, 2.96, 0.41], [2.74, 5.87, 0.96], [4.99, 6.91, 25.63], [3.79, 4.06, 26.09], [2.78, 10.45, 0.41], [4.12, 13.36, 0.96], [6.37, 14.4, 25.63], [5.17, 11.55, 26.09], [5.22, 5.35, 0.4], [2.6, 0.58, 0.45], [0.2, 0.77, 0.92], [3.83, 3.39, 1.12], [1.33, 4.38, 25.55], [2.51, 1.89, 25.68], [2.54, 6.44, 25.9], [4.92, 1.69, 26.01], [6.6, 12.84, 0.4], [3.98, 8.06, 0.45], [1.58, 8.26, 0.92], [5.21, 10.88, 1.12], [2.71, 11.86, 25.55], [3.89, 9.37, 25.68], [3.92, 13.92, 25.9], [6.3, 9.17, 26.01], [5.13, 6.96, 2.62], [5.03, 2.36, 3.23], [2.59, 3.5, 4.99], [3.85, 6.36, 5.54], [0.04, -0.0, 7.26], [1.31, 2.87, 7.84], [3.75, 3.99, 9.53], [5.02, 6.84, 10.14], [1.22, 0.51, 11.9], [2.45, 3.38, 12.41], [4.83, 4.5, 14.11], [3.53, 1.62, 14.73], [1.17, 0.59, 16.46], [1.25, 5.14, 16.94], [3.69, 4.01, 18.72], [2.41, 1.14, 19.24], [6.22, 7.48, 20.98], [4.96, 4.61, 21.54], [2.51, 3.47, 23.24], [1.23, 0.61, 23.86], [6.51, 14.45, 2.62], [6.4, 9.85, 3.24], [3.97, 10.98, 4.99], [5.23, 13.85, 5.55], [1.42, 7.48, 7.26], [2.68, 10.34, 7.83], [5.13, 11.48, 9.55], [6.4, 14.34, 10.15], [2.61, 8.01, 11.9], [3.84, 10.86, 12.37], [6.27, 11.92, 14.12], [4.88, 9.18, 14.65], [2.51, 8.03, 16.32], [2.65, 12.66, 16.92], [5.06, 11.5, 18.68], [3.79, 8.62, 19.25], [7.6, 14.97, 20.98], [6.34, 12.09, 21.55], [3.89, 10.96, 23.24], [2.61, 8.1, 23.86], [2.58, 1.94, 2.66], [1.45, 4.49, 2.73], [3.88, 4.82, 3.23], [2.68, 7.35, 3.3], [1.41, 5.97, 4.97], [3.76, 1.01, 5.01], [1.32, 1.35, 5.51], [5.03, 3.88, 5.57], [3.75, 2.47, 7.22], [2.59, 5.01, 7.3], [5.03, 5.34, 7.81], [2.48, 0.39, 7.88], [2.58, 6.46, 9.54], [4.9, 1.5, 9.57], [2.46, 1.86, 10.11], [1.31, 4.37, 10.15], [4.9, 3.0, 11.86], [3.74, 5.56, 11.96], [3.67, 0.92, 12.28], [1.3, 5.77, 12.32], [1.08, 2.0, 14.2], [3.66, 6.9, 14.16], [2.43, 4.1, 14.86], [3.71, 5.58, 16.35], [4.82, 3.03, 16.46], [2.4, 2.7, 16.99], [3.6, 0.14, 16.98], [4.86, 1.52, 18.68], [2.51, 6.48, 18.71], [4.96, 6.15, 19.21], [1.23, 3.62, 19.29], [2.51, 5.01, 20.93], [3.68, 2.47, 21.01], [1.23, 2.13, 21.51], [3.78, 7.09, 21.57], [3.66, 0.99, 23.24], [1.36, 5.96, 23.27], [3.81, 5.6, 23.77], [4.94, 3.08, 23.83], [3.96, 9.42, 2.67], [2.82, 11.98, 2.73], [5.26, 12.3, 3.24], [4.06, 14.84, 3.3], [2.79, 13.45, 4.97], [5.14, 8.5, 5.01], [2.7, 8.83, 5.51], [6.41, 11.36, 5.58], [5.13, 9.96, 7.22], [3.97, 12.49, 7.3], [6.4, 12.83, 7.81], [3.86, 7.87, 7.87], [3.96, 13.95, 9.54], [6.29, 8.99, 9.58], [3.84, 9.34, 10.06], [2.68, 11.86, 10.14], [6.3, 10.49, 11.87], [5.13, 13.0, 11.9], [5.05, 8.44, 12.19], [2.72, 13.24, 12.3], [2.41, 9.64, 14.14], [7.37, 14.22, 14.6], [3.8, 11.69, 14.79], [5.1, 13.12, 16.3], [6.21, 10.49, 16.46], [3.77, 10.19, 16.9], [4.98, 7.64, 16.93], [6.22, 9.02, 18.68], [3.9, 13.97, 18.72], [6.34, 13.63, 19.22], [2.63, 11.1, 19.27], [3.89, 12.49, 20.92], [5.05, 9.96, 21.01], [2.62, 9.61, 21.51], [5.16, 14.57, 21.57], [5.04, 8.48, 23.24], [2.73, 13.44, 23.27], [5.19, 13.08, 23.77], [6.32, 10.57, 23.83], [6.24, 6.81, 14.51]], "top_of_the_easiest_route_A": [[1.4, 2.96, 0.41], [2.74, 5.87, 0.96], [4.99, 6.91, 25.63], [3.79, 4.06, 26.09], [2.78, 10.45, 0.41], [4.12, 13.36, 0.96], [6.37, 14.4, 25.63], [5.17, 11.55, 26.09], [5.22, 5.35, 0.4], [2.6, 0.58, 0.45], [0.2, 0.77, 0.92], [3.83, 3.39, 1.12], [1.33, 4.38, 25.55], [2.51, 1.89, 25.68], [2.54, 6.44, 25.9], [4.92, 1.69, 26.01], [6.6, 12.84, 0.4], [3.98, 8.06, 0.45], [1.58, 8.26, 0.92], [5.21, 10.88, 1.12], [2.71, 11.86, 25.55], [3.89, 9.37, 25.68], [3.92, 13.92, 25.9], [6.3, 9.17, 26.01], [5.14, 6.97, 2.62], [5.04, 2.37, 3.23], [2.61, 3.51, 4.98], [3.87, 6.38, 5.53], [0.07, 0.03, 7.26], [1.34, 2.9, 7.82], [3.78, 4.0, 9.47], [5.1, 6.92, 10.11], [1.29, 0.56, 11.88], [2.43, 3.35, 12.42], [4.87, 4.45, 14.15], [3.47, 1.62, 14.69], [1.11, 0.52, 16.35], [1.23, 5.13, 16.95], [3.65, 3.98, 18.72], [2.39, 1.11, 19.25], [6.2, 7.46, 20.99], [4.94, 4.59, 21.55], [2.5, 3.46, 23.25], [1.22, 0.6, 23.87], [6.52, 14.45, 2.62], [6.41, 9.86, 3.23], [3.99, 11.0, 4.99], [5.25, 13.86, 5.53], [1.45, 7.5, 7.26], [2.71, 10.38, 7.82], [5.16, 11.52, 9.53], [6.44, 14.36, 10.15], [2.64, 8.08, 11.86], [3.83, 10.87, 12.4], [6.21, 11.99, 14.14], [4.84, 9.04, 14.72], [2.5, 8.04, 16.47], [2.6, 12.61, 16.93], [5.04, 11.47, 18.72], [3.77, 8.6, 19.26], [7.58, 14.95, 20.99], [6.32, 12.08, 21.55], [3.88, 10.95, 23.24], [2.6, 8.09, 23.87], [2.58, 1.94, 2.66], [1.45, 4.5, 2.73], [3.89, 4.83, 3.22], [2.69, 7.36, 3.29], [1.43, 5.99, 4.96], [3.78, 1.03, 5.0], [1.34, 1.37, 5.5], [5.05, 3.9, 5.56], [3.78, 2.48, 7.2], [2.62, 5.04, 7.29], [5.06, 5.38, 7.79], [2.51, 0.41, 7.86], [2.64, 6.47, 9.59], [4.94, 1.53, 9.56], [2.49, 1.9, 10.06], [1.36, 4.41, 10.17], [4.9, 3.14, 11.81], [3.72, 1.03, 12.2], [1.34, 5.8, 12.36], [0.98, 2.1, 14.14], [2.64, 6.88, 14.24], [6.04, 6.73, 14.57], [2.4, 4.16, 14.83], [3.68, 5.62, 16.32], [4.8, 2.98, 16.48], [2.37, 2.67, 16.95], [3.57, 0.11, 16.97], [4.82, 1.51, 18.7], [2.49, 6.45, 18.74], [4.93, 6.12, 19.22], [1.22, 3.59, 19.3], [2.49, 4.99, 20.94], [3.66, 2.45, 21.02], [1.22, 2.11, 21.52], [3.76, 7.07, 21.58], [3.66, 0.98, 23.25], [1.35, 5.95, 23.28], [3.8, 5.59, 23.78], [4.94, 3.07, 23.84], [3.96, 9.43, 2.67], [2.83, 11.98, 2.73], [5.27, 12.31, 3.23], [4.07, 14.85, 3.29], [2.81, 13.48, 4.97], [5.16, 8.52, 5.01], [2.71, 8.85, 5.5], [6.43, 11.38, 5.57], [5.16, 9.98, 7.21], [4.0, 12.52, 7.3], [6.44, 12.86, 7.8], [3.88, 7.9, 7.88], [4.01, 13.99, 9.53], [6.32, 9.04, 9.55], [3.88, 9.39, 10.07], [2.7, 11.9, 10.12], [6.28, 10.53, 11.85], [5.14, 13.07, 11.98], [5.1, 8.41, 12.25], [2.7, 13.27, 12.3], [2.38, 9.48, 14.12], [5.02, 14.36, 14.17], [3.8, 11.54, 14.86], [5.07, 13.04, 16.34], [6.17, 10.48, 16.45], [3.75, 10.15, 16.98], [4.94, 7.61, 17.01], [6.21, 8.99, 18.69], [3.86, 13.94, 18.72], [6.31, 13.61, 19.23], [2.59, 11.08, 19.29], [3.87, 12.48, 20.93], [5.04, 9.94, 21.02], [2.6, 9.59, 21.52], [5.14, 14.56, 21.58], [5.04, 8.46, 23.25], [2.72, 13.43, 23.28], [5.18, 13.08, 23.77], [6.32, 10.56, 23.84], [3.76, 5.56, 11.89]]}, "run_times": ["search for forms and paths on the learned potential PET-MAD (143 atoms): 2,575 s on 16 vCPUs (AMD EPYC).", "r²SCAN relaxations of forms, paths and saddles in the DFT code, 22 runs (143 atoms): 11 to 308 s each on one H100.", "force constants on the learned potential PET-MAD, from which DFT's optimiser starts, 16 runs (143 atoms): 40 to 320 s each on 8 vCPUs (AMD EPYC, Intel Xeon).", "search for forms and paths on the learned potential PET-MAD, 15 runs (95 to 143 atoms): 3 to 291 s each on 8 vCPUs (AMD EPYC, Intel Xeon).", "r²SCAN single point, with a search for lower electronic states, in the DFT code, 19 runs (143 atoms): 28 to 43 s each on one H100.", "PBEsol stresses of the perfect crystal, for its lattice, in the DFT code (6 atoms): 76 s on 16 vCPUs (AMD EPYC).", "PBEsol single point, with a search for lower electronic states, in the DFT code, 6 runs (143 atoms): 18 to 28 s each on one H100.", "RPBE stresses of the perfect crystal, for its lattice, in the DFT code (6 atoms): 59 s on 16 vCPUs (AMD EPYC).", "RPBE single point, with a search for lower electronic states, in the DFT code, 6 runs (143 atoms): 18 to 22 s each on one H100.", "r²SCAN single point, with a search for lower electronic states, in the DFT code (144 atoms): 28 s on one H200.", "PBEsol single point, with a search for lower electronic states, in the DFT code (144 atoms): 19 s on one H200.", "RPBE single point, with a search for lower electronic states, in the DFT code (144 atoms): 22 s on one H200.", "r²SCAN relaxations of forms, paths and saddles in the DFT code, 11 runs (95 atoms): 144 to 423 s each on 8 vCPUs (AMD EPYC 9755).", "r²SCAN single point, with a search for lower electronic states, in the DFT code, 6 runs (95 to 96 atoms): 278 to 507 s each on 8 vCPUs (AMD EPYC, AMD EPYC 9755).", "PBEsol single point, with a search for lower electronic states, in the DFT code, 3 runs (95 to 96 atoms): 115 to 240 s each on 8 vCPUs (AMD EPYC, AMD EPYC 9755).", "RPBE single point, with a search for lower electronic states, in the DFT code, 3 runs (95 to 96 atoms): 99 to 211 s each on 8 vCPUs (AMD EPYC, AMD EPYC 9755)."]}